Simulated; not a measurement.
{"material": "Pnma Ni₂Ge(001) on I4/mmm Ca₄P₂O(110)", "family": "metals on semiconductors and insulators", "design": {"substrate": "Ca4P2O", "film": "Ni2Ge", "fit": 1}, "method": "One abrupt interface between two stoichiometric slabs in vacuum, at 0 K, with the film strained to the substrate. Indices are on the axes of each space group's standard setting. Each crystal was relaxed beforehand in r²SCAN+rVV10 in VASP. The learned potential PET-MAD ranked its faces and endings, and with D3 chose the arrangement, and but for magnetic metals and some other magnets set the film's thinning and inner displacements and each slab's far face, which DFT holds as they are. r²SCAN+rVV10 in our DFT code (PAW, 480 eV, dipole correction) relaxed up to 6 Å on each side of the interface, and the same atoms of each slab alone, for up to three pairs of endings. The values are those of the pair with the highest work of separation less the cost of its two cuts, which is the potential's less what the bare slabs gain in DFT. Band edges are those of the unstrained bulk crystals in HSE06, plus any spin–orbit shift from r²SCAN in VASP, lined up by the atoms' potentials in each slab's middle, and followed to the interface along any field there.", "check_against_measurements": {"summary": "The barriers were compared with published measurements on 249 pairs, whatever face was measured and with a pair's two barriers related by its measured gap, and were 0.45 eV off for electrons and 0.53 for holes (root mean square), with the largest misses on wide gaps. Their differences between two substrates under one metal beat predicting none, though for electrons only narrowly without the gaps of over 5 eV, but those between two metals on one substrate didn't: they were 0.44 eV off against 0.38, though 70% of those measured at 0.2 eV or more had the right sign. The works were compared with those of 62 pairs, mostly from liquid drops on ceramics or glass and then raised by 28% (the median by which the solid metals' calculated surface energies exceed their liquids' measured surface tensions), and were 0.76 J/m² too high on average, most of all on nitrides, SiC and diamond, and their differences were worse than predicting none (1.04 against 0.54 J/m²). The dipole is unchecked. Where two metals' barriers were calculated to differ by 0.65 eV or more, the measured difference was typically a third of that, so a ranking of metals is the calculation's, and may not hold in real contacts. The 25 electron barriers that were calculated at 0.6 eV or less, with 1.5 eV or more for holes, were 0.5 eV too low on average. About a fifth of the library was added after this comparison: most of its magnets, ordered alloys and semimetals, every crystal of over 24 atoms, and those with Pr, Nd or a noble gas. Eleven electron barriers with those metals, seven of them Cr's, were then 0.77 eV off, or 0.43 without Cr on BN, which was 2.2 eV too low. Three more were stopped unfinished.", "properties": {"electron barrier": {"bar": "missed, with an error in a change of substrate of 0.63 eV, against a bar of 0.40 and 1.31 for predicting no change", "least_change_taken_as_resolved": "0.65 eV"}, "hole barrier": {"bar": "missed, with an error in a change of substrate of 0.80 eV, against a bar of 0.40 and 1.71 for predicting no change", "least_change_taken_as_resolved": "0.8 eV"}}, "failed": {"a barrier's change between two metals on one substrate": "an error of 0.44 eV, against a bar of 0.40 and 0.38 for predicting no change", "work of separation": "an error in a change of 1.04 J/m², against a bar of 0.45 and 0.54 for predicting no change"}}, "known_limit": "Against measurements of liquid metals on crystals with a gap, this method's works of separation did worse than predicting no change. They are those of ideal, clean faces, and can be many times the measured ones, above all on diamond, SiC and nitrides. Our DFT code often warns that a k-mesh, which is shifted off Γ, lacks the crystal's symmetry. For 107 bulk crystals with that warning, the HSE06 gaps were within 0.1 eV of VASP's. Its effect on the slabs is untested.", "warnings": ["Nothing tests how far the two crystals would react in time, or whether this interface could be grown. Other faces, endings or oxygen contents can give very different values."], "caution": "Some of these results are doubtful; see the notes after them.", "substrate": {"formula": "Ca4P2O", "space_group": "I4/mmm", "lattice_lengths_A": [4.483, 4.483, 15.008], "face": "(110)", "cells_in_the_ending": 1, "outer_planes_before_relaxing": "Ca, Ca₂P₂O at 1.6 Å (the cut goes through a plane of Ca₂, and leaves it partly filled, with Ca)", "on_the_relaxed_bare_face": "each element's outermost atom lies at a depth of 0.0 Å for Ca, 1.2 Å for O and 1.4 Å for P", "hse06_gap_eV": 2.04, "r2scan_rvv10_gap_without_spin_orbit_coupling_eV": 1.58, "spin_orbit_coupling_included": false, "bare_ionisation_energy_eV": 2.66, "bare_electron_affinity_eV": 0.63}, "film": {"formula": "Ni2Ge", "space_group": "Pnma", "lattice_lengths_A": [5.055, 3.787, 7.165], "face": "(001)", "cells_in_the_ending": 1, "outer_planes_before_relaxing": "Ni, Ni at 0.6 Å, Ge at 1.3 Å, Ni at 1.7 Å", "on_the_relaxed_bare_face": "each element's outermost atom lies at a depth of 0.0 Å for Ni and 0.5 Å for Ge", "note": "The lattice lengths are the unstrained crystal's, and the bare levels the strained film's.", "bare_work_function_eV": 4.8}, "fit": "5 cells of Ni₂Ge(001) on 2 of Ca₄P₂O(110), with [1-10] along [1-10], in 95.1 Å² and 204 atoms; the film is strained by +4.1% and −4.5% in the plane and +0.2% along its normal", "values": {"electron_barrier_eV": 1.15, "hole_barrier_eV": 0.88, "work_of_separation_J_per_m2": 1.75, "shortest_distance_across_A": 2.01, "interface_dipole_eV": 3.02}, "standard_errors": {}, "definitions": {"electron_barrier_eV": "The substrate's conduction edge less the Fermi level.", "hole_barrier_eV": "The Fermi level less the substrate's valence edge.", "work_of_separation_J_per_m2": "The energy to part the interface into two relaxed slabs, with the film still strained.", "shortest_distance_across_A": "The shortest distance between an atom of the substrate and one of the film.", "interface_dipole_eV": "How far joining raises the film's levels against the substrate's, from where a common vacuum level puts them."}, "search": ["the learned potential PET-MAD, with D3's dispersion, relaxed 48 placings of 3 pairs of endings, and has a work of separation of 1.88 J/m² for this one", "Ca₄P₂O ends, before relaxing and in one cell of its face, in Ca, Ca₂P₂O at 1.6 Å (the cut goes through a plane of Ca₂, and leaves it partly filled, with Ca)", "Ni₂Ge ends, before relaxing and in one cell of its face, in Ni, Ni at 0.6 Å, Ge at 1.3 Å, Ni at 1.7 Å"], "other_endings": ["in the same DFT with Ni₂Ge ending in Ni, Ge at 0.4 Å, Ni at 1.1 Å, Ni at 1.7 Å, which ranks 0.11 J/m² behind: electron barrier 1.29 eV, hole barrier 0.75 eV, dipole +2.78 eV and work of separation 1.60 J/m², with a bare work function of 4.70 eV for Ni₂Ge and Ni–O nearest across (its joined cell's furthest atom, of Ni, moved 2.29 Å; less sure, for a rearranged joined cell)", "in the same DFT with Ni₂Ge ending in Ge, Ni at 0.4 Å, Ni at 1.2 Å, Ge at 1.6 Å, which ranks 0.53 J/m² behind: electron barrier 1.11 eV, hole barrier 0.93 eV, dipole +3.21 eV and work of separation 1.21 J/m², with a bare work function of 4.95 eV for Ni₂Ge and Ni–P nearest across (its joined cell's furthest atom, of Ni, moved 1.67 Å; less sure, for a rearranged joined cell)"], "bonding": "shortest distance across 2.01 Å (Ni–O, the film's atom first); contacts within 1.17 times their covalent radii and 0.7 Å of both atoms' shortest: Ni–O 1.1 per nm² at 2.01 Å, Ni–P 7.4 per nm² at 2.28–2.58 Å, Ni–Ca 16.8 per nm² at 2.46–3.27 Å, Ge–Ca 5.3 per nm² at 2.69–3.15 Å", "structure": {"cell_A": [[6.34, 0.0, 0.0], [0.0, 15.008, 0.0], [0.0, 0.0, 46.08]], "symbols": "Ca Ca Ca P P O Ca Ca Ca Ca P P O Ca Ca Ca Ca P P O Ca Ca Ca Ca P P O Ca Ca Ca Ca P P O Ca Ca Ca Ca P P O Ca Ca Ca Ca P P O Ca Ca Ca Ca P P O Ca Ca Ca Ca P P O Ca Ca Ca Ca P P O Ca Ca Ca Ca P P O Ca Ca Ca Ca P P O Ca Ge Ni Ni Ge Ni Ni Ge Ni Ni Ge Ni Ni Ge Ni Ni Ge Ni Ni Ge Ni Ni Ge Ni Ni Ge Ni Ni Ge Ni Ni Ge Ni Ni Ge Ni Ni Ge Ni Ni Ge Ni Ni Ge Ni Ni Ge Ni Ni Ge Ni Ni Ge Ni Ni Ge Ni Ni Ge Ni Ni Ge Ni Ni Ge Ni Ni Ge Ni Ni Ge Ni Ni Ge Ni Ni Ge Ni Ni Ge Ni Ni Ge Ni Ni Ge Ni Ni Ge Ni Ni Ge Ni Ni Ge Ni Ni Ge Ni Ni Ge Ni Ni Ge Ni Ni Ge Ni Ni Ge Ni Ni Ge Ni Ni Ge Ni Ni Ge Ni Ni", "substrate_atoms": 84, "positions_from_the_learned_potential_A": [[1.17, 15.01, 6.76], [3.24, 2.55, 8.27], [0.07, 4.96, 8.28], [3.29, 5.37, 8.22], [0.12, 2.13, 8.21], [3.03, 15.0, 7.96], [4.89, 15.01, 9.39], [1.7, 15.0, 9.78], [6.32, 2.57, 11.25], [3.15, 4.93, 11.25], [0.04, 5.45, 11.25], [3.21, 2.05, 11.24], [6.33, 0.0, 11.2], [1.58, 0.0, 12.79], [4.75, 0.0, 12.79], [3.17, 2.6, 14.37], [0.0, 4.9, 14.37], [3.17, 5.46, 14.37], [0.0, 2.04, 14.37], [3.17, 0.0, 14.37], [4.75, 0.0, 15.96], [1.58, 0.0, 15.96], [6.34, 2.6, 17.54], [3.17, 4.9, 17.54], [0.0, 5.46, 17.54], [3.17, 2.04, 17.54], [0.0, 0.0, 17.54], [1.58, 0.0, 19.13], [4.75, 0.0, 19.13], [3.13, 2.62, 20.66], [0.01, 4.92, 20.76], [3.18, 5.49, 20.64], [6.34, 2.05, 20.65], [3.15, 14.93, 20.74], [4.9, 14.98, 22.1], [1.62, 14.97, 22.45], [0.01, 2.44, 23.85], [3.25, 5.02, 23.62], [6.13, 5.19, 23.9], [3.03, 2.31, 23.49], [6.16, 0.03, 23.94], [3.95, 0.2, 24.81], [4.34, 7.5, 6.76], [0.07, 10.05, 8.27], [3.24, 12.46, 8.28], [0.12, 12.87, 8.22], [3.29, 9.64, 8.21], [6.2, 7.5, 7.96], [1.72, 7.5, 9.39], [4.87, 7.5, 9.78], [3.15, 10.07, 11.25], [6.32, 12.44, 11.25], [3.22, 12.96, 11.25], [0.04, 9.55, 11.24], [3.16, 7.5, 11.2], [4.75, 7.5, 12.79], [1.58, 7.5, 12.79], [6.34, 10.1, 14.37], [3.17, 12.41, 14.37], [6.34, 12.97, 14.37], [3.17, 9.55, 14.37], [6.34, 7.5, 14.37], [1.58, 7.5, 15.96], [4.75, 7.5, 15.96], [3.17, 10.1, 17.54], [0.0, 12.41, 17.54], [3.17, 12.97, 17.54], [6.34, 9.55, 17.54], [3.17, 7.5, 17.54], [4.75, 7.5, 19.13], [1.58, 7.5, 19.13], [6.27, 10.16, 20.68], [3.11, 12.42, 20.75], [0.03, 12.97, 20.69], [3.3, 9.62, 20.59], [0.02, 7.56, 20.75], [1.85, 7.77, 22.03], [4.99, 7.53, 22.55], [3.45, 9.9, 24.18], [0.08, 12.59, 24.11], [3.13, 12.79, 23.88], [0.24, 9.68, 23.96], [3.15, 7.45, 23.73], [1.26, 7.17, 24.83], [1.05, 6.96, 39.32], [2.92, 5.47, 38.85], [0.36, 4.98, 38.17], [2.2, 3.51, 37.84], [0.5, 7.33, 36.96], [2.4, 5.83, 36.46], [0.2, 5.09, 35.79], [2.15, 3.48, 35.41], [1.04, 6.96, 34.54], [3.0, 5.33, 34.15], [0.8, 4.62, 33.47], [2.7, 3.12, 32.87], [1.1, 6.83, 32.2], [2.95, 5.46, 31.78], [0.25, 4.98, 30.93], [2.09, 3.61, 30.53], [0.51, 7.31, 29.89], [2.41, 5.8, 29.31], [0.23, 5.03, 28.48], [2.18, 3.54, 28.09], [1.05, 6.96, 27.47], [2.99, 5.31, 26.72], [0.8, 4.54, 26.07], [2.83, 2.88, 25.76], [3.59, 9.96, 39.32], [5.45, 8.47, 38.85], [2.9, 7.98, 38.17], [4.74, 6.52, 37.84], [3.04, 10.33, 36.96], [4.93, 8.83, 36.46], [2.74, 8.09, 35.79], [4.69, 6.48, 35.41], [3.57, 9.96, 34.54], [5.54, 8.33, 34.15], [3.34, 7.62, 33.47], [5.24, 6.12, 32.87], [3.64, 9.83, 32.2], [5.48, 8.46, 31.78], [2.81, 7.97, 30.98], [4.65, 6.59, 30.56], [3.05, 10.3, 29.85], [4.95, 8.8, 29.3], [2.77, 8.11, 28.61], [4.71, 6.42, 28.22], [3.58, 9.97, 27.29], [5.56, 8.3, 26.85], [3.37, 7.65, 26.43], [5.23, 5.98, 25.9], [2.32, 0.95, 39.32], [4.18, 14.48, 38.85], [1.63, 13.98, 38.17], [3.47, 12.52, 37.84], [1.77, 1.33, 36.96], [3.66, 14.83, 36.46], [1.47, 14.1, 35.79], [3.42, 12.49, 35.41], [2.31, 0.96, 34.54], [4.27, 14.34, 34.15], [2.07, 13.62, 33.47], [3.97, 12.12, 32.87], [2.37, 0.83, 32.2], [4.21, 14.46, 31.78], [1.51, 13.98, 30.95], [3.39, 12.58, 30.6], [1.8, 1.33, 29.87], [3.66, 14.82, 29.43], [1.58, 13.98, 28.52], [3.44, 12.39, 28.28], [2.45, 0.85, 27.38], [4.44, 14.29, 27.28], [2.13, 13.59, 26.2], [4.07, 12.23, 25.91], [6.12, 12.96, 39.32], [1.65, 11.47, 38.85], [5.43, 10.98, 38.17], [0.93, 9.52, 37.84], [5.57, 13.33, 36.96], [1.13, 11.83, 36.46], [5.28, 11.09, 35.79], [0.89, 9.48, 35.41], [6.11, 12.96, 34.54], [1.73, 11.34, 34.15], [5.87, 10.62, 33.47], [1.44, 9.12, 32.87], [6.17, 12.84, 32.2], [1.68, 11.46, 31.78], [5.33, 10.99, 30.94], [0.85, 9.59, 30.61], [5.58, 13.3, 29.78], [1.13, 11.79, 29.33], [5.32, 11.04, 28.5], [0.88, 9.47, 28.3], [6.23, 12.84, 27.24], [1.77, 11.39, 26.86], [5.81, 10.56, 26.12], [1.46, 9.27, 26.04], [4.86, 3.96, 39.32], [0.38, 2.47, 38.85], [4.16, 1.97, 38.17], [6.01, 0.51, 37.84], [4.31, 4.33, 36.96], [6.2, 2.82, 36.46], [4.01, 2.09, 35.79], [5.96, 0.48, 35.41], [4.84, 3.96, 34.54], [0.47, 2.33, 34.15], [4.6, 1.61, 33.47], [0.17, 0.11, 32.87], [4.91, 3.83, 32.2], [0.41, 2.45, 31.78], [4.08, 1.96, 31.04], [5.92, 0.58, 30.58], [4.32, 4.31, 29.87], [6.24, 2.81, 29.28], [3.94, 2.15, 28.75], [6.24, 0.47, 28.28], [4.79, 3.96, 27.35], [0.66, 2.28, 26.79], [4.77, 1.67, 26.71], [0.25, 0.09, 25.91]], "relaxed_positions_A": [[1.17, 15.01, 6.76], [3.24, 2.55, 8.27], [0.07, 4.96, 8.28], [3.29, 5.37, 8.22], [0.12, 2.13, 8.21], [3.03, 15.0, 7.96], [4.89, 15.01, 9.39], [1.7, 15.0, 9.78], [6.32, 2.57, 11.25], [3.15, 4.93, 11.25], [0.04, 5.45, 11.25], [3.21, 2.05, 11.24], [6.33, 0.0, 11.2], [1.58, 0.0, 12.79], [4.75, 0.0, 12.79], [3.17, 2.6, 14.37], [0.0, 4.9, 14.37], [3.17, 5.46, 14.37], [0.0, 2.04, 14.37], [3.17, 0.0, 14.37], [4.75, 0.0, 15.96], [1.58, 0.0, 15.96], [6.34, 2.6, 17.54], [3.17, 4.9, 17.54], [0.0, 5.46, 17.54], [3.17, 2.04, 17.54], [0.0, 0.0, 17.54], [1.58, 0.0, 19.13], [4.75, 0.0, 19.13], [3.13, 2.64, 20.64], [0.01, 4.92, 20.73], [3.19, 5.51, 20.64], [6.33, 2.04, 20.65], [3.14, 14.91, 20.74], [4.88, 14.99, 22.1], [1.61, 14.99, 22.45], [-0.01, 2.45, 23.83], [3.25, 5.03, 23.61], [6.13, 5.19, 23.99], [3.0, 2.32, 23.48], [6.13, 0.04, 23.94], [3.91, 0.24, 24.82], [4.34, 7.5, 6.76], [0.07, 10.05, 8.27], [3.24, 12.46, 8.28], [0.12, 12.87, 8.22], [3.29, 9.64, 8.21], [6.2, 7.5, 7.96], [1.72, 7.5, 9.39], [4.87, 7.5, 9.78], [3.15, 10.07, 11.25], [6.32, 12.44, 11.25], [3.22, 12.96, 11.25], [0.04, 9.55, 11.24], [3.16, 7.5, 11.2], [4.75, 7.5, 12.79], [1.58, 7.5, 12.79], [6.34, 10.1, 14.37], [3.17, 12.41, 14.37], [6.34, 12.97, 14.37], [3.17, 9.55, 14.37], [6.34, 7.5, 14.37], [1.58, 7.5, 15.96], [4.75, 7.5, 15.96], [3.17, 10.1, 17.54], [0.0, 12.41, 17.54], [3.17, 12.97, 17.54], [6.34, 9.55, 17.54], [3.17, 7.5, 17.54], [4.75, 7.5, 19.13], [1.58, 7.5, 19.13], [6.25, 10.16, 20.62], [3.09, 12.42, 20.74], [0.02, 12.98, 20.7], [3.3, 9.63, 20.57], [0.03, 7.57, 20.76], [1.88, 7.79, 22.01], [5.03, 7.53, 22.59], [3.44, 9.9, 24.18], [0.06, 12.58, 24.09], [3.09, 12.82, 23.96], [0.25, 9.67, 24.03], [3.16, 7.48, 23.7], [1.31, 7.16, 24.86], [1.09, 6.95, 39.37], [2.95, 5.46, 38.91], [0.4, 4.97, 38.22], [2.24, 3.51, 37.89], [0.54, 7.32, 37.01], [2.43, 5.82, 36.51], [0.24, 5.08, 35.84], [2.19, 3.47, 35.46], [1.07, 6.95, 34.59], [3.04, 5.33, 34.2], [0.84, 4.61, 33.53], [2.74, 3.11, 32.93], [1.14, 6.83, 32.26], [2.98, 5.45, 31.83], [0.29, 4.97, 31.0], [2.12, 3.6, 30.56], [0.55, 7.3, 29.96], [2.43, 5.78, 29.32], [0.23, 5.01, 28.56], [2.15, 3.52, 28.11], [1.0, 6.95, 27.51], [2.98, 5.3, 26.74], [0.77, 4.56, 26.11], [2.81, 2.87, 25.76], [3.62, 9.95, 39.37], [5.49, 8.47, 38.91], [2.93, 7.97, 38.22], [4.77, 6.51, 37.89], [3.07, 10.32, 37.01], [4.97, 8.82, 36.51], [2.77, 8.09, 35.84], [4.73, 6.48, 35.46], [3.61, 9.95, 34.59], [5.57, 8.33, 34.2], [3.37, 7.61, 33.53], [5.27, 6.11, 32.93], [3.67, 9.83, 32.26], [5.52, 8.45, 31.83], [2.85, 7.96, 31.04], [4.68, 6.58, 30.61], [3.09, 10.28, 29.93], [4.96, 8.76, 29.32], [2.75, 8.09, 28.7], [4.72, 6.4, 28.27], [3.59, 9.96, 27.36], [5.54, 8.32, 26.86], [3.34, 7.65, 26.54], [5.2, 6.03, 25.92], [2.36, 0.95, 39.37], [4.22, 14.47, 38.91], [1.66, 13.97, 38.22], [3.51, 12.51, 37.89], [1.81, 1.32, 37.01], [3.7, 14.82, 36.51], [1.51, 14.09, 35.84], [3.46, 12.48, 35.46], [2.34, 0.95, 34.59], [4.31, 14.33, 34.2], [2.1, 13.61, 33.53], [4.01, 12.11, 32.93], [2.41, 0.82, 32.26], [4.25, 14.45, 31.83], [1.55, 13.98, 30.99], [3.42, 12.58, 30.65], [1.84, 1.32, 29.93], [3.72, 14.81, 29.43], [1.62, 13.96, 28.58], [3.5, 12.38, 28.34], [2.43, 0.85, 27.4], [4.46, 14.27, 27.27], [2.11, 13.61, 26.2], [4.05, 12.23, 25.94], [6.16, 12.95, 39.37], [1.68, 11.47, 38.91], [5.47, 10.97, 38.22], [0.97, 9.51, 37.89], [5.61, 13.33, 37.01], [1.16, 11.82, 36.51], [5.31, 11.09, 35.84], [0.92, 9.48, 35.46], [6.15, 12.96, 34.59], [1.77, 11.33, 34.2], [5.91, 10.61, 33.53], [1.47, 9.11, 32.93], [6.21, 12.83, 32.26], [1.71, 11.45, 31.83], [5.36, 10.98, 30.98], [0.87, 9.59, 30.66], [5.64, 13.28, 29.86], [1.18, 11.75, 29.33], [5.35, 11.02, 28.55], [0.88, 9.42, 28.36], [6.26, 12.83, 27.28], [1.8, 11.39, 26.87], [5.79, 10.57, 26.16], [1.44, 9.29, 26.09], [4.89, 3.95, 39.37], [0.42, 2.46, 38.91], [4.2, 1.97, 38.22], [6.04, 0.51, 37.89], [4.34, 4.32, 37.01], [6.24, 2.82, 36.51], [4.04, 2.08, 35.84], [5.99, 0.47, 35.46], [4.88, 3.95, 34.59], [0.5, 2.32, 34.2], [4.64, 1.61, 33.53], [0.2, 0.11, 32.93], [4.94, 3.82, 32.26], [0.45, 2.45, 31.83], [4.12, 1.96, 31.07], [5.95, 0.58, 30.61], [4.36, 4.3, 29.92], [6.24, 2.77, 29.26], [3.93, 2.16, 28.79], [6.26, 0.41, 28.31], [4.8, 3.97, 27.36], [0.65, 2.27, 26.8], [4.76, 1.66, 26.78], [0.25, 0.1, 25.9]], "largest_force_eV_per_A": 0.033}, "notes_on_the_results": {"warnings": ["Ca₄P₂O's bare levels, and so the dipole, are those of its partly filled plane, and may be far from a real surface's. So may the line-up, where the crystals hardly bond."]}, "run_times": ["structure search with the learned potential PET-MAD and D3 (204 atoms): 640 s on 16 vCPUs (AMD EPYC).", "r²SCAN+rVV10 potentials and edges of a bulk crystal in our DFT code (7 atoms): 5 s on 16 vCPUs (AMD EPYC).", "HSE06 band edges of a bulk crystal in our DFT code (7 atoms): 6 s on 16 vCPUs (AMD EPYC).", "r²SCAN+rVV10 relaxation of a slab in our DFT code, 7 runs (84 to 204 atoms): 107 to 1,530 s each on 16 vCPUs (AMD EPYC, Intel Xeon).", "r²SCAN+rVV10 single point of a slab in our DFT code, 3 runs (204 atoms): 511 to 515 s each on 60 vCPUs (Intel Xeon).", "r²SCAN+rVV10 single point of a slab in our DFT code, 4 runs (84 to 120 atoms): 90 to 316 s each on 16 vCPUs (AMD EPYC, Intel Xeon)."]}